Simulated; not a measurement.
{"film": "amorphous In–Zn oxide (In:Zn = 1:5)", "defect": "one Cl in place of an O", "series": "Cl atoms in place of O in amorphous In–Zn oxide (In:Zn = 1:5), from site to site", "method": "Plane-wave PAW DFT in our DFT code, at the one k-point (¼, ¼, ¼) and at the film's own fixed lattice. r²SCAN found the structures, with the middle of a smooth cutoff at 330 eV in the searches and then at 540 eV. HSE06, DD-PBE0 and HISS are single points at those structures, at 510 eV. DD-PBE0 has 1/ε∞ = 0.253 of exact exchange, by the film's calculated ε∞, and HISS is a double range-separated hybrid. An even number of electrons was relaxed without spin, and then tested for a lower magnetic state in r²SCAN, but not in the hybrids. \"HSE06, relaxed\" is no single point, but has each structure converged again in HSE06. At each charge DFT relaxed starting structures about the site. Where a first round of those gave a form of the wanted sort, with an even number of electrons, a learned potential proposed more. The lowest form of that sort was taken, which needn't be the lowest in the cell. Where hops were searched, it then settled, step by step, into any lower minimum that it reaches with its charge kept, either over less than 0.2 eV or, if that minimum is no hop away, by a way no higher than its lowest hop. The film wasn't annealed about it. At +1 it's the ion Cl⁻ at the chosen O's site, or within 2.5 Å of it. At −1, r²SCAN searched for a form that traps two further electrons on metals, of which one lies within 4.2 Å of that site or of the ion. Where there is none, or the level (+1/−1) lies over the conduction edge, it's a shallow donor as far as this search shows, and any such trap is at most metastable. Its starts had the ion at or beside its site, so that form and level are for an ion that has had no time to diffuse away. Parting into a neutral vacancy and a distant ion is often lower, and is estimated apart, where both were calculated. That adds the vacancy's formation energy to that of the added ion that is its cell's lowest in r²SCAN, with no interaction or barrier. Charge 0 wasn't searched, since all three traps of one electron that we tested gave it to the band in a larger cell. A hop moves the defect by over 1.5 Å, or changes which anions are bonded to each other. It keeps its charge all the way, and in r²SCAN has a barrier back of at least 0.15 eV. Ways on which the charge leaves for a band weren't aimed at, and don't count. A move of under 2.5 Å counts only if the ion both loses a metal and gains one. Changing places with an O was hardly searched. A hop may only cross the void that it's in, and leaving that can take several times as much, so the lowest doesn't show how mobile it is. Its hops were aimed at places between the film's atoms. Most leave its own site vacant, though an O may move in. Those by way of a second vacancy, which may be far lower, weren't searched. A hop's barrier is r²SCAN's highest saddle over the start, with no zero-point energy or correction for images. Where it has several, those within 0.1 eV of that one were tested too, and some lower ones, as where its prefactor is large. Its rate adds the waiting time over any of them that lengthens the wait by a quarter or more in some method. An untested one may still be the slowest. A rate is along that one way, and counts no time in any minimum but the start. A hop's end may fall further. A single hop may be undone, so these aren't the activation energies of diffusion. Climbing-image nudged elastic bands (NEBs) ran towards the likeliest neighbouring minima. A saddle was sought at each hump, and any that converged was relaxed down both sides, until saddles, or NEBs with no hump, joined the two ends, or a few rounds had run. The lowest hops found are given, with each sort of end in turn. Rates are from harmonic transition-state theory with quantum modes and no thermal expansion, times Skodje and Truhlar's tunnelling factor for a parabolic barrier. A prefactor is one saddle's rate divided by exp(−barrier/kT), so it includes the zero-point energy, which the barrier leaves out. Every method's rate has r²SCAN's prefactor, in which any other mode within 15 cm⁻¹ of zero counts as 15. The modes are the whole cell's, at the lower cutoff. Structures and charges are r²SCAN's. A way that was still unjoined after a few rounds of NEBs was dropped, unless those put it under every joined hop, in which case more were run. In, Ga and Zn count as bonded to O, F or N within 2.65, 2.35 and 2.5 Å, and to Cl within 0.35 more. Two anions are bonded within 2.1 Å, or 2.3 with Cl. A metal's count of O leaves out an added O₂. Its bond to O is broken or made if it passes that length by 0.15 Å on both sides.", "film's_making": "The film is modelled by 6 cubic, periodic and stoichiometric cells of 150 atoms, with no surface and no hydrogen of their own. A learned potential cooled each from a melt, at 30 K/ps from 1,900 to 700 K, at no pressure. Most compositions were cooled more slowly, but those like this one then tend to crystallise. 2 more of this film's cells were dropped for beginning to crystallise. r²SCAN relaxed the cells to zero pressure, though a cube keeps a shear stress of about 1 GPa, and aged them: it put a vacancy (neutral, and +2) or a proton at each O, or a hydride beside each metal atom, relaxed, undid that and relaxed again, and kept any form that was over 0.04 eV lower with no O–O or metal–metal bond. A wider search can still find lower ones. A sputtered or ALD film isn't made so, and its structure may differ.", "known_errors": "At 14 sites of seven such defects in two compositions, r²SCAN's search was repeated with about twice the starts and paths. Two, of F and Cl in an O's place, found lower starts and hadn't ended. Of the others' 14 lowest barriers, eight stayed within 0.05 eV, and six fell, by 3 to 23%, so a lower hop is often missed. Converged again in cells four times as large, in r²SCAN at the lower cutoff, 13 barriers moved by 0.06 eV (root mean square; 4% of their mean), and one of them by about 20%. Another, which moves 26 atoms, didn't converge there. At the same structures, 94 r²SCAN barriers, none of them O₂'s, differed in VASP by 0.05 eV (root mean square; 4% of their mean), and the oxide ion's by 9%. Against the RPA at the same structures, 131 barriers of F, Cl, N₂ and the oxide ion differed by 8% in r²SCAN, 4% in HSE06, 5% in DD-PBE0 and 14% in HISS (root mean squares, over their mean of 1.3 eV). These defects' prefactors weren't tested, and nor was the harmonic approximation.", "lab_check": "We know of no measured barrier or rate that is surely this defect's, so these values are unchecked.", "cell": {"atoms": "In12 Zn60 O78", "side_Å": 12.24, "film's_density_g/cm³": 5.92}, "site": "cell 3, site 128 (In2Zn2), an O that was chosen at random, apart from its cell's others, though its defect then led to a lower form of the cell", "charges": [{"charge": "+1", "start": {"it_is": "a chloride ion", "its_anions": [{"atom": "Cl", "its_metals_(and_how_many_O_each_has)": "Zn at 2.38 Å (3 O), Zn at 2.40 Å (3 O), In at 2.57 Å (4 O), In at 2.90 Å (5 O)", "Bader_charge_e": -0.64}]}, "search": "18 relaxations at neighbouring places, 13 NEBs and 1 saddles, some of which may be the same", "hops": "None with a converged saddle, and its charge and spin kept all the way, was found within about 3.5 eV, which doesn't show that there is none."}], "note_on_the_runs": "A run of rough relaxations has up to four, with the time of all and the steps of the longest.", "run_times": ["rough r²SCAN relaxations of a search, in our DFT code, 15 runs (150 atoms): 333 to 1,548 s each on 4 vCPUs (AMD EPYC, Intel Xeon).", "rough r²SCAN bands, with their saddles and descents, in our DFT code, 66 runs (150 atoms): 155 to 3,786 s each on 4 vCPUs (AMD EPYC, Intel Xeon)."]}